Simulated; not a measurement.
{"subject": "Segregation of Ti to the Σ13 (431)[-111] symmetric tilt boundary of Mo (bcc)", "series": ["Guests at the Σ13 (431)[-111] symmetric tilt boundary of Mo (bcc), in which the guest changes", "Ti at the grain boundaries of Mo (bcc), in which the boundary changes", "Ti at the Σ13 (431)[-111] symmetric tilt boundary of bcc metals, in which the host changes"], "method": "Plane-wave PAW r²SCAN, at a cutoff of 450 eV, with no spin–orbit coupling, zero-point energy or entropy. The periodic cell has 160 sites and one guest for every 1.01 nm² of the boundary, 10.3 Å from its images. Its size is fixed, and its second boundary, whose atoms are held, is 12.6 Å away. The learned potential PET-MAD proposed forms at the boundary from 21 starts. r²SCAN relaxed 6 of those forms, mostly the likeliest to be lowest. The perfect crystal, in a cell of 128 sites, was searched likewise. The starts had the guest both on sites and in holes, and an atom that it replaces goes to the perfect crystal. A guest beside a vacancy wasn't tried, and a large one may lie lower there. Relaxations ran to 0.015 eV/Å, looser than the program's default, on 4 k-points with a Gaussian smearing of 0.25 eV. Each energy is a single point on 24 k-points, at a smearing of 0.15 eV, with a search for lower electronic states, extrapolated to no smearing. In those the program solves a few k-points and interpolates to the rest, which isn't its default, and the search's trials take a coarser mesh. The other cells' meshes are about as dense. The other methods are such single points on r²SCAN's lowest structures, scaled to their own volume of Mo: PBEsol (330 eV, lengths × 0.9932) and RPBE (330 eV, lengths × 1.008). Neighbours are an element's atoms up to 1.25 times as far as its nearest. A segregation energy is a form's energy less that of the guest's lowest form in the perfect crystal, so a negative one means that the boundary binds it. Whether the guest would dissolve or precipitate isn't tested.", "known_errors": "In our tests on 14 cases in metals, twice the area moved the lowest segregation energy by 0.04 eV on average (6% of the mean size, and at most 0.20 eV), and the change in the work of separation by 0.05 eV on average (5% of the mean size, and at most 0.39 eV). Harder searches on other potentials found a form over 0.05 eV lower, in the bulk or at the boundary, in none of 40 random cases, and on the faces in 1 of 40.", "lab_check": "This sort missed its lab check, of segregation energies in metals. Differences between guests' enthalpies in one metal were off by 0.43 eV, or 139% of their measured size. The median of three of our higher-energy boundaries stood for a polycrystal. Ours is the lowest site's energy at 0 K, while a measurement is made hot, and averages over many sites.", "clean_boundary": {"method": "r²SCAN", "crystal": "bcc", "sigma": 13, "disorientation_deg": 27.8, "energy_J_m2": 1.931, "excess_volume_A": 0.25, "work_of_separation_J_m2": 4.53, "roomiest_hole_radius_A": 2.06, "roomiest_hole_radius_in_the_bulk_A": 1.76, "repeat_in_coincidence_cells": 1, "found_by": "A search of 2,399 trials on interatomic potentials, ranked by the learned PET-MAD, varied the grains' slide, the boundary's number of atoms and its repeat, at the crystal's composition. r²SCAN relaxed the lowest candidates, and this is the lowest of those that ended soundly, or the simplest that ties with it."}, "in_the_perfect_crystal": [{"form": "in place of Mo", "r²SCAN": {"site_without_the_guest": {"neighbours": "14 Mo at a mean 2.91 Å", "Voronoi_volume_A3": 15.6}, "guest_to_neighbours_A": {"Mo": [2.74, 2.74, 2.74, 2.74, 2.74, 2.74, 2.74, 2.74, 3.14, 3.14, 3.14, 3.14, 3.14, 3.14]}, "guest_Voronoi_volume_A3": 15.8, "largest_move_of_the_host_A": 0.01, "guest_Bader_charge_e": 1.2, "guest_Hirshfeld_moment_muB": 0.0}, "PBEsol": {"guest_Hirshfeld_moment_muB": 0.0}, "RPBE": {"guest_Hirshfeld_moment_muB": 0.0}}], "at_the_boundary": [{"form": "in place of Mo, 0.9 Å from the plane (the roomiest site)", "such_places_per_nm2": 7.9, "r²SCAN": {"site_without_the_guest": {"neighbours": "12 Mo at a mean 2.95 Å", "Voronoi_volume_A3": 17.7}, "guest_to_neighbours_A": {"Mo": [2.72, 2.74, 2.78, 2.87, 2.9, 2.9, 2.94, 2.97, 3.18, 3.19, 3.25, 3.28, 3.4]}, "guest_Voronoi_volume_A3": 18.1, "largest_move_of_the_host_A": 0.07, "guest_Bader_charge_e": 1.24, "guest_Hirshfeld_moment_muB": 0.0, "segregation_energy_eV": -0.04}, "PBEsol": {"guest_Hirshfeld_moment_muB": 0.0}, "RPBE": {"guest_Hirshfeld_moment_muB": 0.0}}, {"form": "in place of Mo, 2.9 Å from the plane", "such_places_per_nm2": 7.9, "r²SCAN": {"site_without_the_guest": {"neighbours": "14 Mo at a mean 2.90 Å", "Voronoi_volume_A3": 15.5}, "guest_to_neighbours_A": {"Mo": [2.68, 2.7, 2.71, 2.74, 2.74, 2.74, 2.78, 2.82, 2.99, 3.09, 3.12, 3.15, 3.18, 3.18]}, "guest_Voronoi_volume_A3": 15.6, "largest_move_of_the_host_A": 0.04, "guest_Bader_charge_e": 1.19, "guest_Hirshfeld_moment_muB": 0.0, "segregation_energy_eV": 0.13}}, {"form": "in place of Mo, 3.5 Å from the plane", "such_places_per_nm2": 7.9, "r²SCAN": {"site_without_the_guest": {"neighbours": "14 Mo at a mean 2.92 Å", "Voronoi_volume_A3": 15.9}, "guest_to_neighbours_A": {"Mo": [2.68, 2.74, 2.74, 2.76, 2.77, 2.77, 2.77, 2.85, 3.07, 3.12, 3.15, 3.15, 3.18, 3.2]}, "guest_Voronoi_volume_A3": 16.0, "largest_move_of_the_host_A": 0.05, "guest_Bader_charge_e": 1.21, "guest_Hirshfeld_moment_muB": 0.0, "segregation_energy_eV": 0.18}}, {"form": "in place of Mo, 1.7 Å from the plane", "such_places_per_nm2": 7.9, "r²SCAN": {"site_without_the_guest": {"neighbours": "9 Mo at a mean 2.78 Å", "Voronoi_volume_A3": 16.4}, "guest_to_neighbours_A": {"Mo": [2.49, 2.68, 2.72, 2.74, 2.75, 2.79, 2.85, 3.0, 3.09, 3.11]}, "guest_Voronoi_volume_A3": 16.5, "largest_move_of_the_host_A": 0.06, "guest_Bader_charge_e": 1.14, "guest_Hirshfeld_moment_muB": 0.0, "segregation_energy_eV": 0.2}}, {"form": "in place of Mo, 2.3 Å from the plane", "such_places_per_nm2": 7.9, "r²SCAN": {"site_without_the_guest": {"neighbours": "11 Mo at a mean 2.84 Å", "Voronoi_volume_A3": 16.2}, "guest_to_neighbours_A": {"Mo": [2.54, 2.71, 2.73, 2.74, 2.74, 2.76, 2.79, 2.99, 3.07, 3.14, 3.14]}, "guest_Voronoi_volume_A3": 16.4, "largest_move_of_the_host_A": 0.05, "guest_Bader_charge_e": 1.15, "guest_Hirshfeld_moment_muB": 0.0, "segregation_energy_eV": 0.22}}, {"form": "in place of Mo, 0.6 Å from the plane (the tightest site)", "such_places_per_nm2": 7.9, "r²SCAN": {"site_without_the_guest": {"neighbours": "10 Mo at a mean 2.78 Å", "Voronoi_volume_A3": 15.5}, "guest_to_neighbours_A": {"Mo": [2.49, 2.55, 2.68, 2.71, 2.74, 2.74, 2.88, 2.97, 2.99, 3.09]}, "guest_Voronoi_volume_A3": 15.6, "largest_move_of_the_host_A": 0.06, "guest_Bader_charge_e": 1.02, "guest_Hirshfeld_moment_muB": 0.0, "segregation_energy_eV": 0.38}}], "lowest_form": {"segregation_energy_eV": {"r²SCAN": -0.04, "PBEsol": -0.01, "RPBE": -0.05}, "agreement": "In r²SCAN, PBEsol and RPBE the value is within 0.05 eV of zero."}, "cohesion": {"method": "The cell is parted at the weakest cut that was found for the clean boundary (others may be as weak) by 13 Å of vacuum, with a dipole correction, and relaxed. The change in the work of separation is the guest's energy on the faces less that in its lowest form at the boundary (Rice and Wang's measure), so a positive one strengthens it and a negative one embrittles it. This is ideal brittle parting, with no plasticity, and it matters only as far as the guest gathers there. r²SCAN relaxed 5 of the potential's forms on the faces.", "lab_check": "This sort passed its lab check, of the sign of a guest's effect on cohesion in metals. Most of those measurements are loose, and the size of the change is unchecked.", "with_the_guest_in_its_lowest_form_on_or_just_under_either_face": {"form": "in place of Mo, 0.4 Å beneath the outermost plane of a face, though open to the vacuum", "r²SCAN": {"site_without_the_guest": {"neighbours": "10 Mo at a mean 2.85 Å"}, "guest_to_neighbours_A": {"Mo": [2.7, 2.7, 2.76, 2.76, 2.76, 2.76, 3.06, 3.1, 3.12, 3.13]}, "largest_move_of_the_host_A": 0.08, "guest_Bader_charge_e": 1.06, "guest_Hirshfeld_moment_muB": 0.0, "change_in_work_function_eV": -0.02, "segregation_energy_eV": -0.12}, "PBEsol": {"guest_Hirshfeld_moment_muB": 0.0}, "RPBE": {"guest_Hirshfeld_moment_muB": 0.0}, "change_in_work_of_separation_eV_per_guest": {"r²SCAN": -0.07, "PBEsol": -0.12, "RPBE": -0.06}, "at_this_coverage": {"r²SCAN": {"J_m2": -0.01, "percent_of_the_clean_work": -0.2}}, "agreement": "The methods agree on the sign. In r²SCAN, PBEsol and RPBE it lowers the work of separation of the boundary. They span 0.06 eV, or 50% of the largest."}, "with_the_guest_left_where_that_cut_finds_it": "the same form"}, "structure": {"about": "The lowest form at the boundary, relaxed in r²SCAN, in Å, from the guest outwards. The boundary is normal to z.", "cell": [[10.915, 0.0, 0.0], [-4.548, 9.276, 0.0], [0.0, 0.0, 25.211]], "atoms": "Ti 0.00 0.00 0.00; Mo -0.82 2.59 0.18; Mo 2.74 -0.01 -0.09; Mo -2.78 -0.02 -0.08; Mo 0.91 1.68 -2.15; Mo -1.29 -2.17 1.42; Mo 0.76 -2.64 -0.94; Mo 1.44 -2.16 1.40; Mo -0.98 -0.79 -2.69; Mo 1.91 2.53 0.17; Mo -0.50 -0.45 3.12; Mo -1.81 1.66 -2.13; Mo 1.75 -0.78 -2.66; Mo 1.21 1.96 2.50; Mo -1.95 -2.63 -0.93; Mo -1.51 1.97 2.49; Mo 2.23 -0.44 3.10; Mo -3.54 2.53 0.17; Mo 3.50 -2.64 -0.94; Mo -3.22 -0.44 3.12; Mo -0.02 4.23 -1.55; Mo 3.64 1.67 -2.15; Mo -3.70 -0.79 -2.67; Mo -0.02 0.98 -4.59; Mo -0.04 -3.29 -3.38; Mo -4.01 -2.14 1.41; Mo 0.43 -2.99 3.74; Mo 4.18 -2.14 1.40; Mo 0.40 4.60 1.71; Mo 3.94 1.96 2.50; Mo 0.40 1.32 4.95; Mo 2.72 4.23 -1.54; Mo -2.76 4.23 -1.55; Mo 4.49 -0.79 -2.67; Mo -4.24 1.96 2.50; Mo -4.55 1.67 -2.15; Mo -2.30 -3.00 3.74; Mo -0.95 3.48 -3.98; Mo 2.71 0.97 -4.59; Mo 2.69 -3.29 -3.38; Mo 5.43 -0.02 -0.11; Mo -2.75 0.98 -4.59; Mo -2.34 4.60 1.71; Mo -2.77 -3.30 -3.37; Mo 0.86 -1.51 -5.19; Mo 1.78 3.47 -3.98; Mo -2.33 1.33 4.95; Mo -1.87 -1.51 -5.17; Mo 3.16 -2.99 3.74; Mo -0.53 3.83 4.25; Mo 3.12 4.59 1.71; Mo 1.31 -1.18 5.56; Mo -1.41 -1.18 5.56; Mo 4.96 -0.44 3.11; Mo 3.13 1.32 4.94; Mo 2.20 3.82 4.25; Mo -3.67 3.48 -3.98; Mo 3.59 -1.51 -5.18; Mo -3.26 3.82 4.25; Mo -6.26 2.53 0.17; Mo 6.23 -2.64 -0.93; Mo 4.04 -1.18 5.56; Mo -4.14 -1.18 5.57; Mo -5.07 4.58 1.71; Mo 0.85 2.76 -6.44; Mo -5.48 4.23 -1.54; Mo -4.60 -1.51 -5.18; Mo -0.96 0.26 -7.04; Mo -0.94 -4.03 -5.85; Mo 5.42 -3.29 -3.38; Mo -5.06 1.32 4.95; Mo -0.49 -3.68 6.17; Mo -5.48 0.98 -4.59; Mo -1.88 2.76 -6.44; Mo 1.77 0.26 -7.04; Mo 1.79 -4.03 -5.85; Mo -0.49 0.60 7.43; Mo 2.24 -3.68 6.17; Mo 1.30 3.11 6.76; Mo -1.43 3.11 6.76; Mo 5.89 -2.99 3.74; Mo 2.23 0.60 7.43; Mo 3.58 2.76 -6.44; Mo -3.22 -3.68 6.17; Mo -3.68 0.26 -7.04; Mo -0.04 -2.25 -7.66; Mo -3.22 0.60 7.43; Mo 0.39 -1.89 8.02; Mo -5.99 3.82 4.25; Mo -6.40 3.48 -3.98; Mo 4.50 0.26 -7.04; Mo -4.61 2.76 -6.44; Mo 4.52 -4.03 -5.85; Mo 2.69 -2.25 -7.66; Mo -2.77 -2.25 -7.66; Mo -4.16 3.11 6.76; Mo -2.34 -1.89 8.02; Mo 4.97 -3.68 6.17; Mo 3.12 -1.89 8.02; Mo 4.96 0.60 7.43; Mo -0.07 2.07 -8.88; Mo 2.65 2.07 -8.88; Mo -2.80 2.07 -8.88; Mo 0.84 -0.48 -9.49; Mo 0.41 2.38 9.23; Mo -0.93 4.53 -8.36; Mo 5.41 -2.25 -7.66; Mo 1.80 4.52 -8.36; Mo -1.88 -0.48 -9.49; Mo 1.31 -4.39 8.62; Mo -1.42 -4.39 8.62; Mo -2.32 2.38 9.24; Mo 1.34 -0.12 9.94; Mo -1.39 -0.12 9.94; Mo 3.14 2.38 9.23; Mo 5.84 -1.89 8.02; Mo -6.89 3.11 6.76; Mo 7.25 -4.02 -5.85; Mo 3.57 -0.48 -9.49; Mo -3.66 4.53 -8.36; Mo 4.04 -4.39 8.62; Mo -0.86 -2.89 -10.10; Mo -4.61 -0.48 -9.49; Mo -5.53 2.07 -8.87; Mo 1.87 -2.89 -10.10; Mo 4.07 -0.12 9.94; Mo -4.12 -0.12 9.94; Mo -0.53 -2.58 10.45; Mo -5.05 2.38 9.23; Mo 2.20 -2.58 10.45; Mo -3.59 -2.89 -10.10; Mo -3.26 -2.58 10.45; Mo -1.09 1.21 -11.20; Mo 1.63 1.21 -11.20; Mo -6.39 4.53 -8.36; Mo 4.60 -2.89 -10.10; Mo 0.87 3.75 -10.92; Mo -1.86 3.75 -10.92; Mo 6.77 -4.39 8.62; Mo -0.40 1.75 11.68; Mo 4.92 -2.58 10.45; Mo 1.30 4.15 11.07; Mo -3.82 1.21 -11.20; Mo -1.43 4.15 11.07; Mo 2.33 1.75 11.68; Mo 4.36 1.21 -11.20; Mo 3.60 3.75 -10.92; Mo -3.13 1.75 11.68; Mo -4.59 3.75 -10.92; Mo -4.16 4.15 11.07; Mo 0.41 -0.89 12.50; Mo -2.32 -0.89 12.50; Mo 3.14 -0.89 12.50; Mo 1.18 -3.43 -12.44; Mo -1.55 -3.43 -12.44; Mo -5.86 1.75 11.68; Mo 3.91 -3.43 -12.44; Mo -6.89 4.15 11.06; Mo 5.87 -0.89 12.50; Mo 6.64 -3.43 -12.44"}, "run_times": ["relaxations with the learned potential PET-MAD, which propose the guest's sites, 3 runs (128 to 160 atoms): 99 to 142 s each on 16 vCPUs (AMD EPYC).", "r²SCAN relaxation, 12 runs (128 to 160 atoms): 177 to 1,293 s each on 8 vCPUs (AMD EPYC, AMD EPYC 9755, Intel Xeon).", "r²SCAN single point, with a search for lower electronic states, in the DFT code, 9 runs (128 to 160 atoms): 340 to 3,881 s each on 16 vCPUs (AMD EPYC, Intel Xeon, Intel Xeon 6975P-C).", "r²SCAN single point, with a search for lower electronic states, in the DFT code, 2 runs (128 to 160 atoms): 35 to 69 s each on one H200.", "PBEsol stresses of the perfect crystal, for its lattice, in the DFT code (1 atoms): 5 s on 16 vCPUs (AMD EPYC).", "PBEsol single point, with a search for lower electronic states, in the DFT code, 2 runs (128 atoms): 21 to 29 s each on one H200.", "RPBE stresses of the perfect crystal, for its lattice, in the DFT code (1 atoms): 4 s on 16 vCPUs (AMD EPYC).", "RPBE single point, with a search for lower electronic states, in the DFT code (128 atoms): 19 s on one H200.", "RPBE single point, with a search for lower electronic states, in the DFT code, 2 runs (128 to 160 atoms): 17 to 35 s each on one H100.", "PBEsol single point, with a search for lower electronic states, in the DFT code, 3 runs (160 atoms): 559 to 886 s each on 16 vCPUs (AMD EPYC, Intel Xeon).", "RPBE single point, with a search for lower electronic states, in the DFT code, 3 runs (160 atoms): 447 to 1,181 s each on 16 vCPUs (Intel Xeon, Intel Xeon 6975P-C).", "r²SCAN relaxation, 7 runs (160 atoms): 354 to 1,626 s each on 16 vCPUs (AMD EPYC, Intel Xeon).", "r²SCAN single point, with a search for lower electronic states, in the DFT code, in which at least one calculation stopped for want of memory (160 atoms): 3,459 s on 16 vCPUs (Intel Xeon).", "r²SCAN single point, with a search for lower electronic states, in the DFT code (160 atoms): 163 s on one H100.", "PBEsol single point, with a search for lower electronic states, in the DFT code (160 atoms): 40 s on one H100."]}